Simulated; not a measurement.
{"series": "Vacancies, alone or with a guest, diffusing along the (11-21) twin boundary of TaN (WC type)", "what_changes": "the moving element", "about": "These values are gathered from the members' own records, and the series may have further members that aren't given here. A pair of members is compared in the methods that have both. The methods disagree on it if two put it in opposite orders, each by more than any stated margin, and it's otherwise too close to tell if one is within that margin. Signs are counted likewise. A percentage is null where the mean size is within the margin. Agreement between methods doesn't show that they're right.", "quantities": [{"quantity": "migration barrier in the easiest direction, in eV", "methods_and_checks": [{"for": ["C in place of N, with one N vacancy", "the N vacancy", "O in place of N, with one N vacancy", "F in place of N, with one N vacancy", "Al in place of Ta, with one Ta vacancy", "Si in place of Ta, with one Ta vacancy", "Cl in place of N, with one N vacancy", "Cu in place of Ta, with one Ta vacancy", "Ru in place of Ta, with one Ta vacancy", "the Ta vacancy", "W in place of Ta, with one Ta vacancy"], "about": "r²SCAN forms and saddles in the DFT code, from a learned potential's search, with the other methods as single points on those structures, scaled to their own lattices. They're at 0 K, with one defect in a small periodic cell. Each migration barrier counts from the lowest state in its own cell, so a boundary that binds the mover can have a higher one than the crystal and still carry more. A migration barrier leaves out the cost of forming the defect. No antisites were sought. Too few measurements could be compared to pass or fail our migration barriers in conducting compounds. The mean error of r²SCAN was 1.56 eV for 3 loosely measured activation energies of guests in films of TiN (205% of their size, with all of ours too high). Such measurements disagree widely, and a film may have open gaps between its grains."}, {"for": ["Co in place of Ta, with one Ta vacancy"], "about": "r²SCAN forms and saddles in the DFT code, from a learned potential's search, with the other methods as single points on those structures, scaled to their own lattices. They're at 0 K, with one defect in a small periodic cell. Each migration barrier counts from the lowest state in its own cell, so a boundary that binds the mover can have a higher one than the crystal and still carry more. A migration barrier leaves out the cost of forming the defect. No antisites were sought. Too few measurements could be compared to pass or fail our migration barriers in conducting compounds. The mean error of r²SCAN was 1.56 eV for 3 loosely measured activation energies of guests in films of TiN (205% of their size, with all of ours too high). Such measurements disagree widely, and a film may have open gaps between its grains."}], "members": [{"member": "C in place of N, with one N vacancy", "r²SCAN": 3.78, "PBEsol": 3.76, "RPBE": 3.28}, {"member": "the N vacancy", "r²SCAN": 3.24, "PBEsol": 3.03, "RPBE": 2.91}, {"member": "O in place of N, with one N vacancy", "r²SCAN": 3.47, "PBEsol": 3.58, "RPBE": 3.04}, {"member": "F in place of N, with one N vacancy", "note": "For F in place of N, with one N vacancy, at the boundary: at its highest point in either direction the two sides have sheared by 0.5 Å, which one defect couldn't do to a wide boundary, so that barrier may depend on the cell's width.", "r²SCAN": 3.58, "PBEsol": 3.28, "RPBE": 2.86}, {"member": "Al in place of Ta, with one Ta vacancy", "r²SCAN": 3.12, "PBEsol": 3.01, "RPBE": 2.84}, {"member": "Si in place of Ta, with one Ta vacancy", "r²SCAN": 3.06, "PBEsol": 3.0, "RPBE": 2.78}, {"member": "Cl in place of N, with one N vacancy", "r²SCAN": 4.24, "PBEsol": 3.93, "RPBE": 3.6}, {"member": "Co in place of Ta, with one Ta vacancy", "r²SCAN": 2.27, "PBEsol": 2.18, "RPBE": 2.04}, {"member": "Cu in place of Ta, with one Ta vacancy", "r²SCAN": 2.43, "PBEsol": 2.41, "RPBE": 2.22}, {"member": "Ru in place of Ta, with one Ta vacancy", "r²SCAN": 2.34, "PBEsol": 2.41, "RPBE": 2.1}, {"member": "the Ta vacancy", "r²SCAN": 2.39, "PBEsol": 2.47, "RPBE": 2.1}, {"member": "W in place of Ta, with one Ta vacancy", "r²SCAN": 2.19, "PBEsol": 2.29, "RPBE": 2.08}], "agreement": {"margin": 0.05, "PBEsol against r²SCAN": {"on_each_member's_sign": {"agree": 12, "disagree": 0}, "on_each_pair's_order": {"agree": 58, "disagree": 2, "too_close_to_tell": 6}, "mean_difference": -0.0633, "mean_absolute_difference_as_percent_of_the_mean_size": 4.1, "mean_absolute_difference_in_changes_between_members_as_percent_of_their_mean_size": 21.6}, "RPBE against r²SCAN": {"on_each_member's_sign": {"agree": 12, "disagree": 0}, "on_each_pair's_order": {"agree": 58, "disagree": 1, "too_close_to_tell": 7}, "mean_difference": -0.355, "mean_absolute_difference_as_percent_of_the_mean_size": 11.8, "mean_absolute_difference_in_changes_between_members_as_percent_of_their_mean_size": 25.8}}}, {"quantity": "segregation energy of the lowest state, in eV (negative where it's bound)", "methods_and_checks": [{"for": ["C in place of N, with one N vacancy", "the N vacancy", "Cl in place of N, with one N vacancy", "the Ta vacancy", "W in place of Ta, with one Ta vacancy"], "about": "r²SCAN forms and saddles in the DFT code, from a learned potential's search, with the other methods as single points on those structures, scaled to their own lattices. They're at 0 K, with one defect in a small periodic cell. Each migration barrier counts from the lowest state in its own cell, so a boundary that binds the mover can have a higher one than the crystal and still carry more. A migration barrier leaves out the cost of forming the defect. No antisites were sought. Too few measurements could be compared to pass or fail our migration barriers in conducting compounds. The mean error of r²SCAN was 1.56 eV for 3 loosely measured activation energies of guests in films of TiN (205% of their size, with all of ours too high). Such measurements disagree widely, and a film may have open gaps between its grains."}, {"for": ["O in place of N, with one N vacancy", "F in place of N, with one N vacancy", "Al in place of Ta, with one Ta vacancy", "Si in place of Ta, with one Ta vacancy", "Cu in place of Ta, with one Ta vacancy", "Ru in place of Ta, with one Ta vacancy"], "about": "r²SCAN forms and saddles in the DFT code, from a learned potential's search, with the other methods as single points on those structures, scaled to their own lattices. They're at 0 K, with one defect in a small periodic cell. Each migration barrier counts from the lowest state in its own cell, so a boundary that binds the mover can have a higher one than the crystal and still carry more. A migration barrier leaves out the cost of forming the defect. No antisites were sought. Too few measurements could be compared to pass or fail our migration barriers in conducting compounds. The mean error of r²SCAN was 1.56 eV for 3 loosely measured activation energies of guests in films of TiN (205% of their size, with all of ours too high). Such measurements disagree widely, and a film may have open gaps between its grains. The perfect crystal's energy, from which a segregation energy counts, is corrected to a cell of 432 sites, by r²SCAN's change there, in every method. "}, {"for": ["Co in place of Ta, with one Ta vacancy"], "about": "r²SCAN forms and saddles in the DFT code, from a learned potential's search, with the other methods as single points on those structures, scaled to their own lattices. They're at 0 K, with one defect in a small periodic cell. Each migration barrier counts from the lowest state in its own cell, so a boundary that binds the mover can have a higher one than the crystal and still carry more. A migration barrier leaves out the cost of forming the defect. No antisites were sought. Too few measurements could be compared to pass or fail our migration barriers in conducting compounds. The mean error of r²SCAN was 1.56 eV for 3 loosely measured activation energies of guests in films of TiN (205% of their size, with all of ours too high). Such measurements disagree widely, and a film may have open gaps between its grains."}], "members": [{"member": "C in place of N, with one N vacancy", "r²SCAN": -1.45, "PBEsol": -1.46, "RPBE": -1.31}, {"member": "the N vacancy", "r²SCAN": -1.47, "PBEsol": -1.53, "RPBE": -1.38}, {"member": "O in place of N, with one N vacancy", "r²SCAN": -2.32, "PBEsol": -2.32, "RPBE": -2.2}, {"member": "F in place of N, with one N vacancy", "note": "For F in place of N, with one N vacancy, at the boundary: at its highest point in either direction the two sides have sheared by 0.5 Å, which one defect couldn't do to a wide boundary, so that barrier may depend on the cell's width.", "r²SCAN": -3.92, "PBEsol": -3.91, "RPBE": -3.71}, {"member": "Al in place of Ta, with one Ta vacancy", "note": "For Al in place of Ta, with one Ta vacancy, in the perfect crystal: the final single point at its lowest form is magnetic, which lowers it by 0.06 eV in r²SCAN, and it wasn't relaxed in that state. For Al in place of Ta, with one Ta vacancy, in the perfect crystal: the final single point at its highest point in any direction is magnetic, which lowers it by 0.09 eV in r²SCAN, and it wasn't relaxed in that state.", "r²SCAN": -2.18, "PBEsol": -2.16, "RPBE": -1.96}, {"member": "Si in place of Ta, with one Ta vacancy", "note": "For Si in place of Ta, with one Ta vacancy, in the perfect crystal: the final single point at its highest point in any direction is magnetic, which lowers it by 0.07 eV in r²SCAN, and it wasn't relaxed in that state.", "r²SCAN": -2.8, "PBEsol": -2.7, "RPBE": -2.62}, {"member": "Cl in place of N, with one N vacancy", "note": "For Cl in place of N, with one N vacancy, in the perfect crystal: the final single point at its lowest form is magnetic, which lowers it by 0.13 eV in r²SCAN, and it wasn't relaxed in that state.", "r²SCAN": -4.1, "PBEsol": -4.02, "RPBE": -3.93}, {"member": "Co in place of Ta, with one Ta vacancy", "r²SCAN": -2.1}, {"member": "Cu in place of Ta, with one Ta vacancy", "note": "For Cu in place of Ta, with one Ta vacancy, in the perfect crystal: the final single point at its highest point in any direction is magnetic, which lowers it by 0.07 eV in r²SCAN, and it wasn't relaxed in that state.", "r²SCAN": -2.06, "PBEsol": -2.08, "RPBE": -1.87}, {"member": "Ru in place of Ta, with one Ta vacancy", "note": "For Ru in place of Ta, with one Ta vacancy, in the perfect crystal: the final single point at its highest point in any direction is magnetic, which lowers it by 0.06 eV in r²SCAN, and it wasn't relaxed in that state.", "r²SCAN": -1.61, "PBEsol": -1.45, "RPBE": -1.25}, {"member": "the Ta vacancy", "r²SCAN": -1.05, "PBEsol": -1.03, "RPBE": -0.94}, {"member": "W in place of Ta, with one Ta vacancy", "note": "For W in place of Ta, with one Ta vacancy, in the perfect crystal: the final single point at its highest point in any direction is magnetic, which lowers it by 0.08 eV in r²SCAN, and it wasn't relaxed in that state.", "r²SCAN": -1.1, "PBEsol": -1.09, "RPBE": -0.99}], "agreement": {"margin": 0.05, "all methods": {"on_each_member's_sign": {"agree": 11, "disagree": 0}, "on_each_pair's_order": {"agree": 51, "disagree": 2, "too_close_to_tell": 2}}, "PBEsol against r²SCAN": {"on_each_member's_sign": {"agree": 11, "disagree": 0}, "on_each_pair's_order": {"agree": 51, "disagree": 1, "too_close_to_tell": 3}, "mean_difference": 0.0282, "mean_absolute_difference_as_percent_of_the_mean_size": 2.0, "mean_absolute_difference_in_changes_between_members_as_percent_of_their_mean_size": 5.8}, "RPBE against r²SCAN": {"on_each_member's_sign": {"agree": 11, "disagree": 0}, "on_each_pair's_order": {"agree": 51, "disagree": 2, "too_close_to_tell": 2}, "mean_difference": 0.173, "mean_absolute_difference_as_percent_of_the_mean_size": 7.9, "mean_absolute_difference_in_changes_between_members_as_percent_of_their_mean_size": 6.9}}}, {"quantity": "migration barrier in the easiest direction less the perfect crystal's, in eV", "methods_and_checks": [{"for": ["C in place of N, with one N vacancy", "the N vacancy", "O in place of N, with one N vacancy", "F in place of N, with one N vacancy", "Al in place of Ta, with one Ta vacancy", "Si in place of Ta, with one Ta vacancy", "Cl in place of N, with one N vacancy", "Cu in place of Ta, with one Ta vacancy", "Ru in place of Ta, with one Ta vacancy", "the Ta vacancy", "W in place of Ta, with one Ta vacancy"], "about": "r²SCAN forms and saddles in the DFT code, from a learned potential's search, with the other methods as single points on those structures, scaled to their own lattices. They're at 0 K, with one defect in a small periodic cell. Each migration barrier counts from the lowest state in its own cell, so a boundary that binds the mover can have a higher one than the crystal and still carry more. A migration barrier leaves out the cost of forming the defect. No antisites were sought. Too few measurements could be compared to pass or fail our migration barriers in conducting compounds. The mean error of r²SCAN was 1.56 eV for 3 loosely measured activation energies of guests in films of TiN (205% of their size, with all of ours too high). Such measurements disagree widely, and a film may have open gaps between its grains."}, {"for": ["Co in place of Ta, with one Ta vacancy"], "about": "r²SCAN forms and saddles in the DFT code, from a learned potential's search, with the other methods as single points on those structures, scaled to their own lattices. They're at 0 K, with one defect in a small periodic cell. Each migration barrier counts from the lowest state in its own cell, so a boundary that binds the mover can have a higher one than the crystal and still carry more. A migration barrier leaves out the cost of forming the defect. No antisites were sought. Too few measurements could be compared to pass or fail our migration barriers in conducting compounds. The mean error of r²SCAN was 1.56 eV for 3 loosely measured activation energies of guests in films of TiN (205% of their size, with all of ours too high). Such measurements disagree widely, and a film may have open gaps between its grains."}], "members": [{"member": "C in place of N, with one N vacancy", "r²SCAN": -0.78, "PBEsol": -0.32, "RPBE": -0.7}, {"member": "the N vacancy", "r²SCAN": -1.07, "PBEsol": -0.87, "RPBE": -0.86}, {"member": "O in place of N, with one N vacancy", "r²SCAN": -0.6, "PBEsol": -0.09, "RPBE": -0.48}, {"member": "F in place of N, with one N vacancy", "note": "For F in place of N, with one N vacancy, at the boundary: at its highest point in either direction the two sides have sheared by 0.5 Å, which one defect couldn't do to a wide boundary, so that barrier may depend on the cell's width."}, {"member": "Al in place of Ta, with one Ta vacancy", "note": "For Al in place of Ta, with one Ta vacancy, in the perfect crystal: the final single point at its lowest form is magnetic, which lowers it by 0.06 eV in r²SCAN, and it wasn't relaxed in that state. For Al in place of Ta, with one Ta vacancy, in the perfect crystal: the final single point at its highest point in any direction is magnetic, which lowers it by 0.09 eV in r²SCAN, and it wasn't relaxed in that state.", "r²SCAN": -0.27, "PBEsol": -0.38, "RPBE": -0.32}, {"member": "Si in place of Ta, with one Ta vacancy", "note": "For Si in place of Ta, with one Ta vacancy, in the perfect crystal: the final single point at its highest point in any direction is magnetic, which lowers it by 0.07 eV in r²SCAN, and it wasn't relaxed in that state.", "r²SCAN": -0.72, "PBEsol": -0.64, "RPBE": -0.56}, {"member": "Cl in place of N, with one N vacancy", "note": "For Cl in place of N, with one N vacancy, in the perfect crystal: the final single point at its lowest form is magnetic, which lowers it by 0.13 eV in r²SCAN, and it wasn't relaxed in that state.", "r²SCAN": 0.0, "PBEsol": 0.19, "RPBE": -0.04}, {"member": "Co in place of Ta, with one Ta vacancy", "r²SCAN": -0.72}, {"member": "Cu in place of Ta, with one Ta vacancy", "note": "For Cu in place of Ta, with one Ta vacancy, in the perfect crystal: the final single point at its highest point in any direction is magnetic, which lowers it by 0.07 eV in r²SCAN, and it wasn't relaxed in that state.", "r²SCAN": -0.54, "PBEsol": -0.71, "RPBE": -0.68}, {"member": "Ru in place of Ta, with one Ta vacancy", "note": "For Ru in place of Ta, with one Ta vacancy, in the perfect crystal: the final single point at its highest point in any direction is magnetic, which lowers it by 0.06 eV in r²SCAN, and it wasn't relaxed in that state.", "r²SCAN": -1.23, "PBEsol": -1.47, "RPBE": -1.49}, {"member": "the Ta vacancy", "r²SCAN": 0.34, "PBEsol": 0.6, "RPBE": 0.39}, {"member": "W in place of Ta, with one Ta vacancy", "note": "For W in place of Ta, with one Ta vacancy, in the perfect crystal: the final single point at its highest point in any direction is magnetic, which lowers it by 0.08 eV in r²SCAN, and it wasn't relaxed in that state.", "r²SCAN": -1.71, "PBEsol": -1.6, "RPBE": -1.58}]}, {"quantity": "activation energy of that mover's dilute flux in the easiest direction less the perfect crystal's, in eV (with the segregation energy counted)", "methods_and_checks": [{"for": ["C in place of N, with one N vacancy", "the N vacancy", "Cl in place of N, with one N vacancy", "the Ta vacancy", "W in place of Ta, with one Ta vacancy"], "about": "r²SCAN forms and saddles in the DFT code, from a learned potential's search, with the other methods as single points on those structures, scaled to their own lattices. They're at 0 K, with one defect in a small periodic cell. Each migration barrier counts from the lowest state in its own cell, so a boundary that binds the mover can have a higher one than the crystal and still carry more. A migration barrier leaves out the cost of forming the defect. No antisites were sought. Too few measurements could be compared to pass or fail our migration barriers in conducting compounds. The mean error of r²SCAN was 1.56 eV for 3 loosely measured activation energies of guests in films of TiN (205% of their size, with all of ours too high). Such measurements disagree widely, and a film may have open gaps between its grains."}, {"for": ["O in place of N, with one N vacancy", "F in place of N, with one N vacancy", "Al in place of Ta, with one Ta vacancy", "Si in place of Ta, with one Ta vacancy", "Cu in place of Ta, with one Ta vacancy", "Ru in place of Ta, with one Ta vacancy"], "about": "r²SCAN forms and saddles in the DFT code, from a learned potential's search, with the other methods as single points on those structures, scaled to their own lattices. They're at 0 K, with one defect in a small periodic cell. Each migration barrier counts from the lowest state in its own cell, so a boundary that binds the mover can have a higher one than the crystal and still carry more. A migration barrier leaves out the cost of forming the defect. No antisites were sought. Too few measurements could be compared to pass or fail our migration barriers in conducting compounds. The mean error of r²SCAN was 1.56 eV for 3 loosely measured activation energies of guests in films of TiN (205% of their size, with all of ours too high). Such measurements disagree widely, and a film may have open gaps between its grains. The perfect crystal's energy, from which a segregation energy counts, is corrected to a cell of 432 sites, by r²SCAN's change there, in every method. "}, {"for": ["Co in place of Ta, with one Ta vacancy"], "about": "r²SCAN forms and saddles in the DFT code, from a learned potential's search, with the other methods as single points on those structures, scaled to their own lattices. They're at 0 K, with one defect in a small periodic cell. Each migration barrier counts from the lowest state in its own cell, so a boundary that binds the mover can have a higher one than the crystal and still carry more. A migration barrier leaves out the cost of forming the defect. No antisites were sought. Too few measurements could be compared to pass or fail our migration barriers in conducting compounds. The mean error of r²SCAN was 1.56 eV for 3 loosely measured activation energies of guests in films of TiN (205% of their size, with all of ours too high). Such measurements disagree widely, and a film may have open gaps between its grains."}], "members": [{"member": "C in place of N, with one N vacancy", "r²SCAN": -2.24, "PBEsol": -1.78, "RPBE": -2.01}, {"member": "the N vacancy", "r²SCAN": -2.54, "PBEsol": -2.4, "RPBE": -2.24}, {"member": "O in place of N, with one N vacancy", "r²SCAN": -2.92, "PBEsol": -2.4, "RPBE": -2.69}, {"member": "F in place of N, with one N vacancy", "note": "For F in place of N, with one N vacancy, at the boundary: at its highest point in either direction the two sides have sheared by 0.5 Å, which one defect couldn't do to a wide boundary, so that barrier may depend on the cell's width.", "r²SCAN": -4.25, "PBEsol": -4.16, "RPBE": -4.28}, {"member": "Al in place of Ta, with one Ta vacancy", "note": "For Al in place of Ta, with one Ta vacancy, in the perfect crystal: the final single point at its lowest form is magnetic, which lowers it by 0.06 eV in r²SCAN, and it wasn't relaxed in that state. For Al in place of Ta, with one Ta vacancy, in the perfect crystal: the final single point at its highest point in any direction is magnetic, which lowers it by 0.09 eV in r²SCAN, and it wasn't relaxed in that state.", "r²SCAN": -2.44, "PBEsol": -2.54, "RPBE": -2.28}, {"member": "Si in place of Ta, with one Ta vacancy", "note": "For Si in place of Ta, with one Ta vacancy, in the perfect crystal: the final single point at its highest point in any direction is magnetic, which lowers it by 0.07 eV in r²SCAN, and it wasn't relaxed in that state.", "r²SCAN": -3.52, "PBEsol": -3.34, "RPBE": -3.17}, {"member": "Cl in place of N, with one N vacancy", "note": "For Cl in place of N, with one N vacancy, in the perfect crystal: the final single point at its lowest form is magnetic, which lowers it by 0.13 eV in r²SCAN, and it wasn't relaxed in that state.", "r²SCAN": -4.1, "PBEsol": -3.83, "RPBE": -3.97}, {"member": "Co in place of Ta, with one Ta vacancy", "r²SCAN": -2.82}, {"member": "Cu in place of Ta, with one Ta vacancy", "note": "For Cu in place of Ta, with one Ta vacancy, in the perfect crystal: the final single point at its highest point in any direction is magnetic, which lowers it by 0.07 eV in r²SCAN, and it wasn't relaxed in that state.", "r²SCAN": -2.6, "PBEsol": -2.79, "RPBE": -2.55}, {"member": "Ru in place of Ta, with one Ta vacancy", "note": "For Ru in place of Ta, with one Ta vacancy, in the perfect crystal: the final single point at its highest point in any direction is magnetic, which lowers it by 0.06 eV in r²SCAN, and it wasn't relaxed in that state.", "r²SCAN": -2.84, "PBEsol": -2.92, "RPBE": -2.75}, {"member": "the Ta vacancy", "r²SCAN": -0.71, "PBEsol": -0.43, "RPBE": -0.55}, {"member": "W in place of Ta, with one Ta vacancy", "note": "For W in place of Ta, with one Ta vacancy, in the perfect crystal: the final single point at its highest point in any direction is magnetic, which lowers it by 0.08 eV in r²SCAN, and it wasn't relaxed in that state.", "r²SCAN": -2.81, "PBEsol": -2.69, "RPBE": -2.57}], "agreement": {"margin": 0.05, "all methods": {"on_each_member's_sign": {"agree": 11, "disagree": 0}, "on_each_pair's_order": {"agree": 47, "disagree": 6, "too_close_to_tell": 2}}, "PBEsol against r²SCAN": {"on_each_member's_sign": {"agree": 11, "disagree": 0}, "on_each_pair's_order": {"agree": 47, "disagree": 6, "too_close_to_tell": 2}, "mean_difference": 0.154, "mean_absolute_difference_as_percent_of_the_mean_size": 7.8, "mean_absolute_difference_in_changes_between_members_as_percent_of_their_mean_size": 24.8}, "RPBE against r²SCAN": {"on_each_member's_sign": {"agree": 11, "disagree": 0}, "on_each_pair's_order": {"agree": 51, "disagree": 1, "too_close_to_tell": 3}, "mean_difference": 0.174, "mean_absolute_difference_as_percent_of_the_mean_size": 6.4, "mean_absolute_difference_in_changes_between_members_as_percent_of_their_mean_size": 12.3}}}]}